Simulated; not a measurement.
{"film": "amorphous In–Zn oxide (In:Zn = 1:1)", "defect": "one Cl in place of an O", "series": "Cl atoms in place of O in amorphous In–Zn oxide (In:Zn = 1:1), from site to site", "method": "Plane-wave PAW DFT in our DFT code, at the one k-point (¼, ¼, ¼) and at the film's own fixed lattice. r²SCAN found the structures, with the middle of a smooth cutoff at 330 eV in the searches and then at 540 eV. HSE06, DD-PBE0 and HISS are single points at those structures, at 510 eV. DD-PBE0 has 1/ε∞ = 0.248 of exact exchange, by the film's calculated ε∞, and HISS is a double range-separated hybrid. An even number of electrons was relaxed without spin, and then tested for a lower magnetic state in r²SCAN, but not in the hybrids. \"HSE06, relaxed\" is no single point, but has each structure converged again in HSE06. At each charge DFT relaxed starting structures about the site. Where a first round of those gave a form of the wanted sort, with an even number of electrons, a learned potential proposed more. The lowest form of that sort was taken, which needn't be the lowest in the cell. Where hops were searched, it then settled, step by step, into any lower minimum that it reaches with its charge kept, either over less than 0.2 eV or, if that minimum is no hop away, by a way no higher than its lowest hop. The film wasn't annealed about it. At +1 it's the ion Cl⁻ at the chosen O's site, or within 2.5 Å of it. At −1, r²SCAN searched for a form that traps two further electrons on metals, of which one lies within 4.2 Å of that site or of the ion. Where there is none, or the level (+1/−1) lies over the conduction edge, it's a shallow donor as far as this search shows, and any such trap is at most metastable. Its starts had the ion at or beside its site, so that form and level are for an ion that has had no time to diffuse away. Parting into a neutral vacancy and a distant ion is often lower, and is estimated apart, where both were calculated. That adds the vacancy's formation energy to that of the added ion that is its cell's lowest in r²SCAN, with no interaction or barrier. Charge 0 wasn't searched, since all three traps of one electron that we tested gave it to the band in a larger cell. A hop moves the defect by over 1.5 Å, or changes which anions are bonded to each other. It keeps its charge all the way, and in r²SCAN has a barrier back of at least 0.15 eV. Ways on which the charge leaves for a band weren't aimed at, and don't count. A move of under 2.5 Å counts only if the ion both loses a metal and gains one. Changing places with an O was hardly searched. A hop may only cross the void that it's in, and leaving that can take several times as much, so the lowest doesn't show how mobile it is. Its hops were aimed at places between the film's atoms. Most leave its own site vacant, though an O may move in. Those by way of a second vacancy, which may be far lower, weren't searched. A hop's barrier is r²SCAN's highest saddle over the start, with no zero-point energy or correction for images. Where it has several, those within 0.1 eV of that one were tested too, and some lower ones, as where its prefactor is large. Its rate adds the waiting time over any of them that lengthens the wait by a quarter or more in some method. An untested one may still be the slowest. A rate is along that one way, and counts no time in any minimum but the start. A hop's end may fall further. A single hop may be undone, so these aren't the activation energies of diffusion. Climbing-image nudged elastic bands (NEBs) ran towards the likeliest neighbouring minima. A saddle was sought at each hump, and any that converged was relaxed down both sides, until saddles, or NEBs with no hump, joined the two ends, or a few rounds had run. The lowest hops found are given, with each sort of end in turn. Rates are from harmonic transition-state theory with quantum modes and no thermal expansion, times Skodje and Truhlar's tunnelling factor for a parabolic barrier. A prefactor is one saddle's rate divided by exp(−barrier/kT), so it includes the zero-point energy, which the barrier leaves out. Every method's rate has r²SCAN's prefactor, in which any other mode within 15 cm⁻¹ of zero counts as 15. The modes are the whole cell's, at the lower cutoff. Structures and charges are r²SCAN's. A way that was still unjoined after a few rounds of NEBs was dropped, unless those put it under every joined hop, in which case more were run. In, Ga and Zn count as bonded to O, F or N within 2.65, 2.35 and 2.5 Å, and to Cl within 0.35 more. Two anions are bonded within 2.1 Å, or 2.3 with Cl. A metal's count of O leaves out an added O₂. Its bond to O is broken or made if it passes that length by 0.15 Å on both sides.", "film's_making": "The film is modelled by 7 cubic, periodic and stoichiometric cells of 162 atoms, with no surface and no hydrogen of their own. A learned potential cooled each from a melt, at 10 K/ps from 1,900 to 700 K, at no pressure. 5 more of this film's cells were dropped for beginning to crystallise. r²SCAN relaxed the cells to zero pressure, though a cube keeps a shear stress of about 1 GPa, and aged them: it put a vacancy (neutral, and +2) or a proton at each O, or a hydride beside each metal atom, relaxed, undid that and relaxed again, and kept any form that was over 0.04 eV lower with no O–O or metal–metal bond. A wider search can still find lower ones. A sputtered or ALD film isn't made so, and its structure may differ.", "known_errors": "At 14 sites of seven such defects in two compositions, r²SCAN's search was repeated with about twice the starts and paths. Two, of F and Cl in an O's place, found lower starts and hadn't ended. Of the others' 14 lowest barriers, eight stayed within 0.05 eV, and six fell, by 3 to 23%, so a lower hop is often missed. Converged again in cells four times as large, in r²SCAN at the lower cutoff, 13 barriers moved by 0.06 eV (root mean square; 4% of their mean), and one of them by about 20%. Another, which moves 26 atoms, didn't converge there. At the same structures, 94 r²SCAN barriers, none of them O₂'s, differed in VASP by 0.05 eV (root mean square; 4% of their mean), and the oxide ion's by 9%. Against the RPA at the same structures, 131 barriers of F, Cl, N₂ and the oxide ion differed by 8% in r²SCAN, 4% in HSE06, 5% in DD-PBE0 and 14% in HISS (root mean squares, over their mean of 1.3 eV). These defects' prefactors weren't tested, and nor was the harmonic approximation.", "lab_check": "We know of no measured barrier or rate that is surely this defect's, so these values are unchecked.", "cell": {"atoms": "In36 Zn36 O90", "side_Å": 12.77, "film's_density_g/cm³": 6.32}, "site": "cell 2, site 135 (In4), an O that was chosen at random, apart from its cell's others", "charges": [{"charge": "+1", "start": {"it_is": "a chloride ion", "its_anions": [{"atom": "Cl", "its_metals_(and_how_many_O_each_has)": "In at 2.50 Å (4 O), In at 2.58 Å (5 O), In at 2.86 Å (4 O), In at 2.92 Å (4 O)", "Bader_charge_e": -0.63}]}, "search": "18 relaxations at neighbouring places, 11 NEBs and 6 saddles, some of which may be the same", "hops": [{"hop": "Cl moves to another place", "its_move_Å": 4.13, "its_metals": {"kept": "In", "lost": "In3", "gained": "In2Zn"}, "from_its_site_at_the_start_and_the_end_Å": [0.9, 4.9], "an_O_ends_within_1_Å_of_where_it_was": false, "saddles_on_the_way": 2, "film's_change": {"furthest_move": "Cl by 4.13 Å", "move_over_0.5_Å": "1 Cl, 7 O, 1 Zn and 2 In", "bonds_broken": "3 In–O and 2 Zn–O", "bonds_made": "5 In–O and 4 Zn–O"}, "saddle": {"its_unstable_mode_moves_most": "Cl", "its_anions": [{"atom": "Cl", "its_metals_(and_how_many_O_each_has)": "Zn at 2.41 Å (4 O), In at 2.53 Å (5 O), Zn at 2.70 Å (4 O), In at 2.81 Å (5 O)", "Bader_charge_e": -0.69}], "atoms_within_3.5_Å_of_the_moving_Cl_xyz": "Cl 0.00 0.00 0.00; Zn -0.43 -2.37 -0.09; In 0.59 2.26 0.96; Zn 0.83 0.81 -2.43; O 1.14 2.19 -1.08; O -0.58 -1.93 1.87; O -0.90 -1.83 -1.92; In -2.29 -0.30 -1.60; Zn 1.15 -1.44 2.25; O -0.21 1.66 2.75; O -1.14 1.20 -2.88; O -1.25 3.19 0.14", "imaginary_wavenumber_cm⁻¹": 84}, "end": {"it_is": "a chloride ion", "its_anions": [{"atom": "Cl", "its_metals_(and_how_many_O_each_has)": "In at 2.56 Å (5 O), Zn at 2.68 Å (4 O), In at 2.92 Å (4 O), In at 2.94 Å (5 O)", "Bader_charge_e": -0.69}]}, "end_over_the_start_eV": {"r²SCAN": 0.26, "HSE06": 0.43, "DD-PBE0": 0.43, "HISS": 0.73}, "barrier_eV": {"r²SCAN": 2.28, "HSE06": 2.52, "DD-PBE0": 2.53, "HISS": 2.89, "HSE06, relaxed": 2.55}, "barrier's_range_across_methods": {"eV": 0.61, "percent_of_their_mean": 24}, "repeats": [{"method": "r²SCAN in VASP 6.6.1, with its usual PAW potentials (In_d, Ga_d, Zn, O and Cl), at 600 eV and at the same k-point and structures. Where a filled level lies within 0.5 eV of the conduction edge, the lower of a singlet and a triplet is taken. A charged cell's PBEsol start warns of BRMIX, as it begins from neutral atoms.", "barrier_eV": 2.25}], "zero-point_change_eV": -0.08, "rates": {"100 °C": {"prefactor_THz": 32.0, "log10_of_the_rate_per_second": {"r²SCAN": -17.3, "HSE06": -20.5, "DD-PBE0": -20.6, "HISS": -25.5, "HSE06, relaxed": -21.0}, "range_in_decades": 8.2}, "250 °C": {"prefactor_THz": 23.0, "log10_of_the_rate_per_second": {"r²SCAN": -8.6, "HSE06": -10.9, "DD-PBE0": -11.0, "HISS": -14.4, "HSE06, relaxed": -11.2}, "range_in_decades": 5.8}, "400 °C": {"prefactor_THz": 20.0, "log10_of_the_rate_per_second": {"r²SCAN": -3.8, "HSE06": -5.6, "DD-PBE0": -5.6, "HISS": -8.3, "HSE06, relaxed": -5.8}, "range_in_decades": 4.5}}, "notes": ["At the end, relaxing in HSE06 led to another structure, with a move of 1.2 Å, so that has no value."]}], "barriers_of_the_other_hops_that_were_found,_in_r²SCAN_at_the_lower_cutoff_eV": [2.55, 2.63]}], "note_on_the_runs": "A run of rough relaxations has up to four, with the time of all and the steps of the longest.", "run_times": ["rough r²SCAN relaxations of a search, in our DFT code, 5 runs (162 atoms): 663 to 1,952 s each on 4 vCPUs (AMD EPYC, Intel Xeon).", "rough r²SCAN bands, with their saddles and descents, in our DFT code, 11 runs (162 atoms): 163 to 2,360 s each on 4 vCPUs (AMD EPYC, AMD EPYC 9755, Intel Xeon).", "r²SCAN saddle search and single point, in our DFT code (162 atoms): 363 s on 8 vCPUs (AMD EPYC 9755).", "single points in HSE06, DD-PBE0, HISS, with the search for lower states, in our DFT code, 2 runs (162 atoms): 39 to 58 s each on one H100.", "HSE06 saddle search and single point, in our DFT code (162 atoms): 28 s on one H100.", "r²SCAN relaxation and single point, in our DFT code (162 atoms): 567 s on 8 vCPUs (Intel Xeon).", "HSE06 relaxation and single point, in our DFT code (162 atoms): 45 s on one H100.", "the whole cell's rough r²SCAN force constants, by finite differences, in our DFT code, 2 runs (162 atoms): 169 to 210 s each on one H100."]}